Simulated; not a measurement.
{"series": "Selective deposition: Ru(tmm)(CO)₃ [tricarbonyl(trimethylenemethane)ruthenium] on a layer of ethanedithiol [1,2-ethanedithiol] on each surface", "what_changes": "the surface", "about": "These values are gathered from the members' own records, and the series may have further members that aren't given here. A pair of members is compared in the methods that have both. The methods disagree on it if two put it in opposite orders, each by more than any stated margin, and it's otherwise too close to tell if one is within that margin. Signs are counted likewise. A percentage is null where the mean size is within the margin. Agreement between methods doesn't show that they're right.", "quantities": [{"quantity": "the whole precursor's adsorption energy on the full layer, in eV", "methods_and_checks": ["Plane-wave PAW DFT on slabs in the DFT code. Learned potentials proposed the structures, r²SCAN+rVV10 converged them, and any other method is a single point on those. Energies have no zero-point terms. Each member has the fastest of its searched reactions, by transition-state theory at 250 °C and 10 Pa, so the sort can change along the series. A product can fall back until its by-product leaves, or until a further step uses it up, which is assumed to take a second. An H atom that splits off an arriving molecule on a metal is assumed not to return. The layer is one packing in a small periodic cell, on an ideal slab, and a missing molecule repeats in every cell. A real layer has a range of gaps, and boundaries and dirt, and can spread aside to make room. A co-reactant can also change it, as by hydrolysing a silane's remaining ligands. So these numbers don't say whether a real film grows. No barrier in a layer has been checked against a measurement. Forty cases on layers were searched again, from another seed and with twice the effort. In r²SCAN+rVV10, 76 bound states moved by 0.06 eV on average (5% of the binding), and three were lower by 0.2 to 0.9 eV. 126 reactions' tops moved by 0.15 eV (13% of their mean distance from the gas's level): 12 were lower by 0.2 to 1.3 eV, and 14 higher by 0.2 to 1.0. So the fastest rate at 250 °C moved over a hundredfold on 17 of 75 faces. Both searches share their potentials and their rules for sites, and can miss the same path. These are calculated steps on ideal slabs, and no forecast of whether or where a film grows, even where the methods agree. A rule that we built on such steps called 22 of 50 published cases of selective deposition rightly (44%), where always saying “no selectivity” gets 25."], "members": [{"member": "amorphous Si₃N₄ with 4.3 NH₂ and 4.3 NH per nm²", "r²SCAN+rVV10": -0.53, "rev-vdW-DF2": -0.46, "optB88-vdW": -0.68, "HSE06-D3(BJ)": -0.57, "ωB97M-V": -0.61}, {"member": "bare TiN(100)", "r²SCAN+rVV10": -0.52, "rev-vdW-DF2": -0.38, "optB88-vdW": -0.59}]}, {"quantity": "the energy of the fastest reaction's top on the full layer, from the reactants, in eV", "methods_and_checks": ["Plane-wave PAW DFT on slabs in the DFT code. Learned potentials proposed the structures, r²SCAN+rVV10 converged them, and any other method is a single point on those. Energies have no zero-point terms. Each member has the fastest of its searched reactions, by transition-state theory at 250 °C and 10 Pa, so the sort can change along the series. A product can fall back until its by-product leaves, or until a further step uses it up, which is assumed to take a second. An H atom that splits off an arriving molecule on a metal is assumed not to return. The layer is one packing in a small periodic cell, on an ideal slab, and a missing molecule repeats in every cell. A real layer has a range of gaps, and boundaries and dirt, and can spread aside to make room. A co-reactant can also change it, as by hydrolysing a silane's remaining ligands. So these numbers don't say whether a real film grows. No barrier in a layer has been checked against a measurement. Forty cases on layers were searched again, from another seed and with twice the effort. In r²SCAN+rVV10, 76 bound states moved by 0.06 eV on average (5% of the binding), and three were lower by 0.2 to 0.9 eV. 126 reactions' tops moved by 0.15 eV (13% of their mean distance from the gas's level): 12 were lower by 0.2 to 1.3 eV, and 14 higher by 0.2 to 1.0. So the fastest rate at 250 °C moved over a hundredfold on 17 of 75 faces. Both searches share their potentials and their rules for sites, and can miss the same path. These are calculated steps on ideal slabs, and no forecast of whether or where a film grows, even where the methods agree. A rule that we built on such steps called 22 of 50 published cases of selective deposition rightly (44%), where always saying “no selectivity” gets 25."], "members": [{"member": "amorphous Si₃N₄ with 4.3 NH₂ and 4.3 NH per nm²", "note": "[C₂H₅S₂]* + Ru(tmm)(CO)₃ → [C₂H₅S₂]Ru(tmm)(CO)₂* + CO, where the inhibitor's group is in square brackets.", "r²SCAN+rVV10": 1.17, "rev-vdW-DF2": 1.17, "optB88-vdW": 0.9, "HSE06-D3(BJ)": 1.13, "ωB97M-V": 0.99}, {"member": "bare TiN(100)", "note": "[C₂H₅S₂]* + Ru(tmm)(CO)₃ → [C₂H₅S₂]Ru(tmm)(CO)₂* + CO, where the inhibitor's group is in square brackets.", "r²SCAN+rVV10": 1.17, "rev-vdW-DF2": 1.23, "optB88-vdW": 0.94}]}, {"quantity": "the whole precursor's adsorption energy on the layer with one molecule missing, in eV", "methods_and_checks": ["Plane-wave PAW DFT on slabs in the DFT code. Learned potentials proposed the structures, r²SCAN+rVV10 converged them, and any other method is a single point on those. Energies have no zero-point terms. Each member has the fastest of its searched reactions, by transition-state theory at 250 °C and 10 Pa, so the sort can change along the series. A product can fall back until its by-product leaves, or until a further step uses it up, which is assumed to take a second. An H atom that splits off an arriving molecule on a metal is assumed not to return. The layer is one packing in a small periodic cell, on an ideal slab, and a missing molecule repeats in every cell. A real layer has a range of gaps, and boundaries and dirt, and can spread aside to make room. A co-reactant can also change it, as by hydrolysing a silane's remaining ligands. So these numbers don't say whether a real film grows. No barrier in a layer has been checked against a measurement. Forty cases on layers were searched again, from another seed and with twice the effort. In r²SCAN+rVV10, 76 bound states moved by 0.06 eV on average (5% of the binding), and three were lower by 0.2 to 0.9 eV. 126 reactions' tops moved by 0.15 eV (13% of their mean distance from the gas's level): 12 were lower by 0.2 to 1.3 eV, and 14 higher by 0.2 to 1.0. So the fastest rate at 250 °C moved over a hundredfold on 17 of 75 faces. Both searches share their potentials and their rules for sites, and can miss the same path. These are calculated steps on ideal slabs, and no forecast of whether or where a film grows, even where the methods agree. A rule that we built on such steps called 22 of 50 published cases of selective deposition rightly (44%), where always saying “no selectivity” gets 25."], "members": [{"member": "amorphous Si₃N₄ with 4.3 NH₂ and 4.3 NH per nm²", "r²SCAN+rVV10": -0.77, "rev-vdW-DF2": -0.69, "optB88-vdW": -0.98, "HSE06-D3(BJ)": -0.83, "ωB97M-V": -0.9}, {"member": "bare TiN(100)", "r²SCAN+rVV10": -0.9, "rev-vdW-DF2": -0.72, "optB88-vdW": -1.0}]}, {"quantity": "the energy of the fastest reaction's top on the layer with one molecule missing, from the reactants, in eV", "methods_and_checks": ["Plane-wave PAW DFT on slabs in the DFT code. Learned potentials proposed the structures, r²SCAN+rVV10 converged them, and any other method is a single point on those. Energies have no zero-point terms. Each member has the fastest of its searched reactions, by transition-state theory at 250 °C and 10 Pa, so the sort can change along the series. A product can fall back until its by-product leaves, or until a further step uses it up, which is assumed to take a second. An H atom that splits off an arriving molecule on a metal is assumed not to return. The layer is one packing in a small periodic cell, on an ideal slab, and a missing molecule repeats in every cell. A real layer has a range of gaps, and boundaries and dirt, and can spread aside to make room. A co-reactant can also change it, as by hydrolysing a silane's remaining ligands. So these numbers don't say whether a real film grows. No barrier in a layer has been checked against a measurement. Forty cases on layers were searched again, from another seed and with twice the effort. In r²SCAN+rVV10, 76 bound states moved by 0.06 eV on average (5% of the binding), and three were lower by 0.2 to 0.9 eV. 126 reactions' tops moved by 0.15 eV (13% of their mean distance from the gas's level): 12 were lower by 0.2 to 1.3 eV, and 14 higher by 0.2 to 1.0. So the fastest rate at 250 °C moved over a hundredfold on 17 of 75 faces. Both searches share their potentials and their rules for sites, and can miss the same path. These are calculated steps on ideal slabs, and no forecast of whether or where a film grows, even where the methods agree. A rule that we built on such steps called 22 of 50 published cases of selective deposition rightly (44%), where always saying “no selectivity” gets 25."], "members": [{"member": "amorphous Si₃N₄ with 4.3 NH₂ and 4.3 NH per nm²", "note": "[C₂H₅S₂]* + Ru(tmm)(CO)₃ → [C₂H₅S₂]Ru(tmm)(CO)₂* + CO, where the inhibitor's group is in square brackets.", "r²SCAN+rVV10": 1.16, "rev-vdW-DF2": 1.17, "optB88-vdW": 0.93, "HSE06-D3(BJ)": 1.14, "ωB97M-V": 1.05}, {"member": "bare TiN(100)", "note": "[C₂H₅S₂]* + Ru(tmm)(CO)₃ → [C₂H₅S₂]Ru(tmm)(CO)₂* + CO, where the inhibitor's group is in square brackets. Somewhere on its path other bonds changed too, or an inhibitor was pushed up.", "r²SCAN+rVV10": 0.83, "rev-vdW-DF2": 0.98, "optB88-vdW": 0.64}]}]}